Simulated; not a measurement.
{"material": "perovskite BaZrO₃ with 4 Ca for Ba in 8 formula units, with its cations in a quasi-random order, stress-free", "wanted": "its energy against competing phases", "series": ["perovskite BaZrO₃ with n times 1 Ca for Ba, with its cations in a quasi-random order, stress-free: the share changes", "perovskite BaMO₃ with 4 Ca for Ba in 8 formula units, with its cations in a quasi-random order, stress-free: M changes", "perovskite AZrO₃ with 4 Ca for A in 8 formula units, with its cations in a quasi-random order, stress-free: A changes"], "method": "Plane-wave PAW DFT in VASP 6.6.1 (a patched build, r10), at 0 K and without spin, in a neutral periodic cell, Ba₄Ca₄Zr₈O₂₄. It has a cutoff of 600 eV, mostly the GW potentials, a correction for Pulay stress, and 8 k-points, moved a quarter of a step off Γ. Its cations' order is the one in that cell whose pair correlations are nearest to a random alloy's. The learned potential PET-MAD searched for distortions from 34 shaken starts, and PBEsol relaxed its lowest 3 minima and went on from the lowest. As the cell repeats, its added Ca atoms form an endless network of sites under 4 Å apart. Each functional relaxed the atoms and the lattice itself, and went on downhill wherever a vibration at Γ was unstable, alone or with a strain, whose stiffness was taken from the learned potential. So only distortions with this cell's period were tried. PBEsol then relaxed the cell again from the forms into which a field of 1 MV/cm, in any functional, had switched it while storing under a quarter of its work. The forms that the field gave in r²SCAN+rVV10 were also relaxed in their own functional. The other functionals relaxed PBEsol's lowest too, and each kept its own lowest. Each other phase has its own search and relaxations, in a cell and on a k-mesh of its own. HSE06's energies are for the r²SCAN+rVV10 structures, as PBEsol's on a fine k-mesh plus the hybrid's change from it on a coarse one.", "definitions": "A formula unit is that of the undoped host, BaZrO₃, with its share of any added or missing atoms. Energies have no zero-point or thermal part, and no surfaces. A cell's framework is the bonds of the cations on Zr's sites, up to 1.3 times each one's mean length. The cell counts as its phase while it keeps most of the ideal framework's bonds, gains few others, and keeps roughly its shape, so it may be tilted, distorted, or rebuilt around a dopant. Coordinations are Hoppe's effective ones. Other compounds of these elements, which weren't tried, may lie lower.", "known_errors": ["These energies have no check against measurements for such oxides.", "In four cases, finer k-meshes moved these energies by up to 1.5 meV per formula unit (6% of that difference), and HSE06's by up to 4 meV (1% of that one).", "A doped cell is one arrangement, and not an average over them. So the arrangement, and the cell's shape, can decide the sign of a change, and of a trend with the share.", "The learned potential slightly favours polar forms. Of the first 135 cells that were searched again from another seed, two ended lower, by 1 and 4 meV per formula unit. "], "a_formula_unit_could_split_into": {"perovskite BaZrO₃": 0.5, "perovskite CaZrO₃": 0.5}, "its energy over the compounds into which it could split, in meV per formula unit": {"r²SCAN+rVV10": 201.4, "PBEsol": 168.5, "LDA": 180.9, "HSE06": 184.3, "methods_agree_on_the_sign": "yes"}, "each_phase_in_r²SCAN+rVV10": {"perovskite": {"space_group": "Pm", "a_b_c_A": [4.11, 4.115, 4.103], "volume_per_formula_unit_A3": 69.4, "mean_bond_A_and_coordination": {"Ba": [2.828, 9.7], "Ca": [2.511, 6.6], "Zr": [2.099, 5.9]}, "framework's_bonds": {"ideal": 48, "lost": 0, "new": 0}, "largest_shift_from_an_ideal_site_A": 0.56, "HSE06_gap_eV": 4.96}, "perovskite BaZrO₃": {"space_group": "I4/mcm", "a_b_c_A": [4.192, 4.197, 4.192], "volume_per_formula_unit_A3": 73.77, "mean_bond_A_and_coordination": {"Ba": [2.96, 11.9], "Zr": [2.098, 6.0]}, "framework's_bonds": {"ideal": 24, "lost": 0, "new": 0}, "largest_shift_from_an_ideal_site_A": 0.1, "HSE06_gap_eV": 4.75}, "perovskite CaZrO₃": {"space_group": "Pnma", "a_b_c_A": [4.003, 4.003, 3.995], "volume_per_formula_unit_A3": 63.97, "mean_bond_A_and_coordination": {"Ca": [2.438, 6.3], "Zr": [2.098, 6.0]}, "framework's_bonds": {"ideal": 24, "lost": 0, "new": 0}, "largest_shift_from_an_ideal_site_A": 0.65, "HSE06_gap_eV": 5.68}}, "run_times": ["a search with the learned potential PET-MAD, 3 runs (20 to 40 atoms): 64 to 205 s each on 16 vCPUs (AMD EPYC, Intel Xeon).", "PBEsol relaxation in VASP, 5 runs (40 atoms): 306 to 600 s each on 32 vCPUs (AMD EPYC, Intel Xeon).", "PBEsol forces on displaced atoms in VASP, 8 runs (40 atoms): 1,194 to 2,279 s each on 32 vCPUs (AMD EPYC, Intel Xeon).", "r²SCAN+rVV10 relaxation in VASP, 4 runs (40 atoms): 1,374 to 2,531 s each on 32 vCPUs (AMD EPYC, Intel Xeon).", "PBEsol permittivity and Born charges by perturbation theory in VASP, 3 runs (40 atoms): 1,415 to 2,274 s each on 32 vCPUs (AMD EPYC, Intel Xeon).", "r²SCAN+rVV10 forces on displaced atoms in VASP, 13 runs (40 atoms): 1,076 to 1,878 s each on 32 vCPUs (AMD EPYC, Intel Xeon).", "r²SCAN+rVV10 relaxation under constant forces in VASP, 14 runs (40 atoms): 732 to 2,138 s each on 32 vCPUs (AMD EPYC, Intel Xeon).", "PBEsol relaxation under constant forces in VASP, 2 runs (40 atoms): 436 to 529 s each on 32 vCPUs (AMD EPYC).", "LDA relaxation in VASP (40 atoms): 415 s on 32 vCPUs (Intel Xeon).", "LDA forces on displaced atoms in VASP, 2 runs (40 atoms): 1,435 to 1,585 s each on 32 vCPUs (AMD EPYC).", "LDA permittivity and Born charges by perturbation theory in VASP (40 atoms): 941 s on 32 vCPUs (AMD EPYC).", "LDA relaxation under constant forces in VASP, 2 runs (40 atoms): 355 to 448 s each on 32 vCPUs (AMD EPYC).", "r²SCAN+rVV10 levels on a fine mesh in VASP (40 atoms): 1,048 s on 32 vCPUs (AMD EPYC).", "PBEsol levels on a fine mesh in VASP, 2 runs (40 atoms): 353 to 1,024 s each on 32 vCPUs (Intel Xeon).", "LDA levels on a fine mesh in VASP (40 atoms): 690 s on 32 vCPUs (AMD EPYC).", "HSE06 single point in VASP, 3 runs (20 to 40 atoms): 317 to 873 s each on 32 vCPUs (AMD EPYC).", "dielectric-dependent hybrid single point in VASP (40 atoms): 807 s on 32 vCPUs (AMD EPYC).", "PBEsol relaxation in VASP, 6 runs (20 atoms): 86 to 1,376 s each on 16 vCPUs (AMD EPYC, Intel Xeon).", "PBEsol forces on displaced atoms in VASP, 3 runs (20 atoms): 560 to 1,087 s each on 16 vCPUs (AMD EPYC).", "r²SCAN+rVV10 relaxation in VASP, 3 runs (20 atoms): 686 to 1,271 s each on 16 vCPUs (AMD EPYC, Intel Xeon).", "PBEsol permittivity and Born charges by perturbation theory in VASP, 2 runs (20 atoms): 764 to 784 s each on 16 vCPUs (AMD EPYC).", "r²SCAN+rVV10 forces on displaced atoms in VASP, 4 runs (20 atoms): 710 to 1,099 s each on 16 vCPUs (AMD EPYC).", "LDA relaxation in VASP, 2 runs (20 atoms): 154 to 296 s each on 16 vCPUs (AMD EPYC).", "LDA forces on displaced atoms in VASP, 2 runs (20 atoms): 442 to 508 s each on 16 vCPUs (AMD EPYC).", "PBEsol levels on a fine mesh in VASP, 2 runs (20 atoms): 126 to 147 s each on 16 vCPUs (AMD EPYC, Intel Xeon)."]}